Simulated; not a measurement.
{"formula": "Ta2Ru5P", "space_group": "Pbam", "property": "orbital make-up of the electronic states", "method": {"name": "r²SCAN, with Löwdin's projections of the states", "program": "our DFT code", "known_error": "In our tests on 61 crystals, our DFT code and VASP agreed within 0.05 eV on a centre and 1 point on a share nine times in ten, but another choice of orbitals often changes a share by 10 to 60% of itself, and typically moves a centre by 0.1 eV, or by 0.3 for an early metal's d and 0.7 for a metal's p."}, "notes": ["Our DFT code projects the states on free atoms' orbitals, made orthogonal by Löwdin's method, and our own script averages over energy, so counts and shares are approximate.", "A shell's centre is the mean energy of the middle 80% of its filled states, over all its element's atoms, and its marks are the means around their 10% and 90% points. Its count includes its share of the bonds, so a formally empty shell has one too.", "Energies are from the Fermi level, and states are counted down to −12 eV, or −17 for Ta 5d and P 3p. A shell may have gaps between its marks, so its centre is a mean and needn't be a level. Weight in a distant band can pull a mark far out, and the centre too.", "Densities of states are of both spins, and are converged to about 5%, except beside narrow peaks and in dips. Those at the Fermi level are averaged over about 0.1 eV, so beside a steep edge they take in its tail.", "The rest of the states lies in shells that aren't named, such as most elements' outer s, or in no orbital, as between the atoms. Most metals' empty p shells aren't projected on, so their neighbours' counts and shares take in part of that weight.", "These states are calculated without spin–orbit coupling, which would split Ta 5d."], "structure": {"cell": {"a": 5.403, "b": 10.47, "c": 4.007}, "sites": [["Ta", "4g", 0.1591, 0.1429, 0], ["Ru", "2b", 0, 0, 0.5], ["Ru", "4g", 0.1704, 0.3975, 0], ["Ru", "4h", 0.0895, 0.7433, 0.5], ["P", "2d", 0, 0.5, 0.5]], "relaxed_in": "r²SCAN", "starting_structure": "a guess, made by putting other elements into another crystal's structure, and relaxing or resizing it with learned potentials"}, "values": {"filled_shells": {"Ta 5d": {"electrons_per_atom": 3.7, "centre_eV": -3.41, "lower_mark_eV": -5.7, "upper_mark_eV": -1.1}, "Ru 4d": {"electrons_per_atom": 7.3, "centre_eV": -2.88, "lower_mark_eV": -5.4, "upper_mark_eV": -0.8}, "P 3p": {"electrons_per_atom": 3.4, "centre_eV": -5.39, "lower_mark_eV": -7.0, "upper_mark_eV": -1.9}}, "states_at_the_fermi_level_per_eV_per_atom": 0.33, "mean_states_per_eV_per_atom_in_ranges_from_the_fermi_level": {"−1.5 to 0 eV": 0.88, "−0.3 to 0 eV": 0.39, "0 to 0.3 eV": 0.35, "0 to 1.5 eV": 0.42}, "shares_at_the_fermi_level_percent": {"Ru 4d": 77, "Ta 5d": 12, "P 3p": 2, "the rest": 9}, "states_at_the_fermi_level_per_eV_per_atom_of_its_element": {"Ta 5d": 0.15, "Ru 4d": 0.4, "P 3p": 0.059}}, "ground_state": {"method": "r²SCAN", "program": "our DFT code", "energy_above_hull_meV_per_atom": 0, "magnetic_order": "none"}, "notes_on_the_results": {"notes": ["Within 1.5 eV of the Fermi level the density of states, per eV and atom and averaged over about 0.1 eV, is highest (1.22) at the lower end of that range. Within 1.5 eV of the Fermi level it is lowest (0.24) at +1.10 eV."]}, "run_times": {"this_property": ["Our DFT code, r²SCAN single point with density of states (16 atoms, 252 k-points, 1,344-point k-mesh for the density of states): 61 s on 16 vCPUs (Intel Xeon)."]}}